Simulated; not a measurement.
{"formula": "Y3Ga5SnO14", "space_group": "P321", "property": "Bader charges", "method": {"name": "r²SCAN, with Bader's analysis of the density", "program": "our DFT code", "known_error": "In our tests on over 100 crystals, our DFT code's and VASP's mean charges of an element differed by 0.01 e in the median, and by about 0.3 e at most, in perchlorates, where our DFT code's match a calculation with all the electrons."}, "notes": ["Sites are numbered by element in the order of the structure's list, and are given only where an element's atoms differ by 0.05 e or more.", "A Bader charge is not an oxidation state: in a salt it's usually smaller, and in an alloy it also counts how the atoms share the space.", "Our own script averages the atoms' charges, and gives any maximum of the density on a bond between two like atoms of a non-metal or metalloid to those atoms.", "The values leave out spin–orbit coupling.", "The remaining notes are on the crystal's structure and ground state.", "The gap in r²SCAN is typically 20 to 30% too narrow, by our tests."], "values": {"mean_charges_e": {"Y": 2.31, "Ga": 1.93, "Sn": 2.56, "O": -1.37}, "charges_of_unlike_sites_e": {"Ga1": 1.88, "Ga2": 1.96}, "mean_basin_volumes_Å3": {"Y": 13.0, "Ga": 8.2, "Sn": 9.8, "O": 13.8}}, "structure": {"cell": {"a": 7.997, "c": 5.099}, "sites": [["Y", "3e", 0.4266, 0, 0], ["Ga", "2d", "1/3", "2/3", 0.4647], ["Ga", "3f", 0.7554, 0, 0.5], ["Sn", "1a", 0, 0, 0], ["O", "2d", "1/3", "2/3", 0.8188], ["O", "6g", 0.0721, 0.2303, 0.7535], ["O", "6g", 0.1334, 0.6714, 0.2889]], "relaxed_in": "r²SCAN", "starting_structure": "a guess, made by putting other elements into another crystal's structure, and relaxing or resizing it with learned potentials"}, "ground_state": {"method": "r²SCAN", "program": "our DFT code", "energy_above_hull_meV_per_atom": 64, "magnetic_order": "none"}, "run_times": {"this_property": ["Our DFT code, r²SCAN single point with Bader charges (23 atoms, 180 k-points): 41 s on 4 vCPUs (AMD EPYC)."]}}